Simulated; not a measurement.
{"formula": "AgSbO(SeO3)2", "space_group": "Cmcm", "property": "infrared spectrum", "method": {"name": "r²SCAN+rVV10, from the harmonic vibrations at Γ and the Born charges, with the response to a field in r²SCAN", "program": "dft", "known_error": "In our tests of r²SCAN on 200 measured infrared and Raman lines of 41 crystals, half of the frequencies were within 1.6% and nine in ten within 7%, soft ones worst, but no intensity was compared with a measurement."}, "notes": ["By symmetry, the optical modes are 8Ag + 8B1g + 5B2g + 6B3g, seen in Raman spectra alone; 9B1u + 11B2u + 9B3u, seen in infrared spectra alone; and 7Au, seen in neither.", "Only a few kinds of bond are examined in naming a mode's motion, so it may also stretch others.", "The lines are at their harmonic, transverse frequencies, and a negative one is imaginary. Stability away from Γ wasn't calculated. Intensities are areas, averaged over directions and for a mole of the formula as it's written. A relative one has the largest as 100, and is null where symmetry forbids the line. Brackets give the direction of the field that is absorbed. Only the main shares of the kinetic energy are given.", "The values leave out spin–orbit coupling.", "The remaining notes are on the crystal's structure and ground state.", "r²SCAN+rVV10 puts Cu's and Ag's filled d levels too high, so such a compound's gap is typically 0.8 to 1.5 eV too narrow, and can close."], "caution": "Some of these results are doubtful; see the notes after them.", "structure": {"cell": {"a": 10.713, "b": 7.802, "c": 7.149}, "sites": [["Ag", "4a", 0, 0, 0], ["Sb", "4b", 0, 0.5, 0], ["Se", "8g", 0.2122, 0.2418, 0.25], ["O", "4c", 0, 0.5945, 0.25], ["O", "8g", 0.1516, 0.046, 0.25], ["O", "16h", 0.1305, 0.3252, 0.056]], "relaxed_in": "r²SCAN+rVV10", "starting_structure": "a guess, made by putting other elements into another crystal's structure, and relaxing or resizing it with learned potentials"}, "values": {"infrared_active_lines": 29, "strongest_line_cm-1": 724, "its_intensity_km_per_mol": 1968, "total_intensity_km_per_mol": 7625, "highest_polar_longitudinal_frequency_cm-1": 879, "lines": [{"frequency_cm-1": -26, "symmetry": "B2g", "relative_intensity": null, "raman_active": true, "kinetic_energy": "O 97%", "motion": "turns SeO₃ groups"}, {"frequency_cm-1": 31, "symmetry": "B1u (∥ c)", "relative_intensity": 0, "raman_active": false, "kinetic_energy": "Ag 93%"}, {"frequency_cm-1": 44, "symmetry": "B2u (∥ b)", "relative_intensity": 0, "raman_active": false, "kinetic_energy": "Ag 81%"}, {"frequency_cm-1": 49, "symmetry": "B1g", "relative_intensity": null, "raman_active": true, "kinetic_energy": "O 89%"}, {"frequency_cm-1": 58, "symmetry": "B3u (∥ a)", "relative_intensity": 0, "raman_active": false, "kinetic_energy": "Ag 51%, Sb 19%, O 18%"}, {"frequency_cm-1": 63, "symmetry": "Au", "relative_intensity": null, "raman_active": false, "kinetic_energy": "Ag 81%"}, {"frequency_cm-1": 71, "symmetry": "B2u (∥ b)", "relative_intensity": 2, "raman_active": false, "kinetic_energy": "Ag 61%, O 18%, Se 15%"}, {"frequency_cm-1": 81, "symmetry": "B1u (∥ c)", "relative_intensity": 0, "raman_active": false, "kinetic_energy": "Ag 56%, Sb 24%, O 20%"}, {"frequency_cm-1": 98, "symmetry": "B1g", "relative_intensity": null, "raman_active": true, "kinetic_energy": "O 53%, Se 47%", "motion": "shifts SeO₃ groups"}, {"frequency_cm-1": 100, "symmetry": "Au", "relative_intensity": null, "raman_active": false, "kinetic_energy": "Se 36%, O 35%, Sb 28%"}, {"frequency_cm-1": 128, "symmetry": "Ag", "relative_intensity": null, "raman_active": true, "kinetic_energy": "Se 78%, O 22%", "motion": "shifts SeO₃ groups"}, {"frequency_cm-1": 128, "symmetry": "B1u (∥ c)", "relative_intensity": 0, "raman_active": false, "kinetic_energy": "Sb 40%, Ag 25%, O 18%"}, {"frequency_cm-1": 139, "symmetry": "Au", "relative_intensity": null, "raman_active": false, "kinetic_energy": "O 54%, Se 27%, Ag 17%"}, {"frequency_cm-1": 147, "symmetry": "B3u (∥ a)", "relative_intensity": 0, "raman_active": false, "kinetic_energy": "O 56%, Se 34%", "motion": "shifts SeO₃ groups"}, {"frequency_cm-1": 149, "symmetry": "B2u (∥ b)", "relative_intensity": 2, "raman_active": false, "kinetic_energy": "Se 40%, O 27%, Ag 18%", "motion": "shifts SeO₃ groups"}, {"frequency_cm-1": 164, "symmetry": "B3u (∥ a)", "relative_intensity": 0, "raman_active": false, "kinetic_energy": "O 64%, Ag 21%", "motion": "turns SeO₃ groups"}, {"frequency_cm-1": 172, "symmetry": "Au", "relative_intensity": null, "raman_active": false, "kinetic_energy": "O 57%, Sb 41%"}, {"frequency_cm-1": 180, "symmetry": "B2g", "relative_intensity": null, "raman_active": true, "kinetic_energy": "Se 57%, O 43%", "motion": "shifts SeO₃ groups"}, {"frequency_cm-1": 183, "symmetry": "B3g", "relative_intensity": null, "raman_active": true, "kinetic_energy": "Se 61%, O 39%", "motion": "shifts SeO₃ groups"}, {"frequency_cm-1": 186, "symmetry": "B1u (∥ c)", "relative_intensity": 0, "raman_active": false, "kinetic_energy": "O 58%, Sb 23%, Se 18%", "motion": "turns SeO₃ groups"}, {"frequency_cm-1": 188, "symmetry": "Ag", "relative_intensity": null, "raman_active": true, "kinetic_energy": "O 80%, Se 20%"}, {"frequency_cm-1": 189, "symmetry": "B1g", "relative_intensity": null, "raman_active": true, "kinetic_energy": "Se 58%, O 42%"}, {"frequency_cm-1": 190, "symmetry": "B2u (∥ b)", "relative_intensity": 2, "raman_active": false, "kinetic_energy": "O 71%, Ag 17%", "motion": "turns SeO₃ groups"}, {"frequency_cm-1": 206, "symmetry": "Ag", "relative_intensity": null, "raman_active": true, "kinetic_energy": "Se 65%, O 35%", "motion": "shifts SeO₃ groups"}, {"frequency_cm-1": 206, "symmetry": "B1u (∥ c)", "relative_intensity": 19, "raman_active": false, "kinetic_energy": "Sb 54%, O 41%"}, {"frequency_cm-1": 210, "symmetry": "B2u (∥ b)", "relative_intensity": 5, "raman_active": false, "kinetic_energy": "Sb 35%, Se 33%, O 32%"}, {"frequency_cm-1": 233, "symmetry": "B3u (∥ a)", "relative_intensity": 7, "raman_active": false, "kinetic_energy": "O 71%, Se 28%"}, {"frequency_cm-1": 241, "symmetry": "B1g", "relative_intensity": null, "raman_active": true, "kinetic_energy": "O 73%, Se 27%"}, {"frequency_cm-1": 242, "symmetry": "B3g", "relative_intensity": null, "raman_active": true, "kinetic_energy": "O 98%", "motion": "turns SeO₃ groups"}, {"frequency_cm-1": 266, "symmetry": "B2g", "relative_intensity": null, "raman_active": true, "kinetic_energy": "O 97%"}, {"frequency_cm-1": 290, "symmetry": "B3u (∥ a)", "relative_intensity": 23, "raman_active": false, "kinetic_energy": "O 52%, Sb 33%"}, {"frequency_cm-1": 308, "symmetry": "B2u (∥ b)", "relative_intensity": 4, "raman_active": false, "kinetic_energy": "Sb 57%, O 27%, Se 15%"}, {"frequency_cm-1": 323, "symmetry": "Au", "relative_intensity": null, "raman_active": false, "kinetic_energy": "O 91%", "motion": "bends SeO₃ groups"}, {"frequency_cm-1": 323, "symmetry": "B1u (∥ c)", "relative_intensity": 0, "raman_active": false, "kinetic_energy": "O 95%", "motion": "bends SeO₃ groups"}, {"frequency_cm-1": 333, "symmetry": "B3g", "relative_intensity": null, "raman_active": true, "kinetic_energy": "O 99%", "motion": "turns SeO₃ groups"}, {"frequency_cm-1": 346, "symmetry": "B1g", "relative_intensity": null, "raman_active": true, "kinetic_energy": "O 67%, Se 33%", "motion": "bends SeO₃ groups"}, {"frequency_cm-1": 358, "symmetry": "Ag", "relative_intensity": null, "raman_active": true, "kinetic_energy": "O 96%"}, {"frequency_cm-1": 373, "symmetry": "B3u (∥ a)", "relative_intensity": 10, "raman_active": false, "kinetic_energy": "O 67%, Se 30%", "motion": "bends SeO₃ groups"}, {"frequency_cm-1": 390, "symmetry": "B2g", "relative_intensity": null, "raman_active": true, "kinetic_energy": "O 69%, Se 31%"}, {"frequency_cm-1": 402, "symmetry": "Ag", "relative_intensity": null, "raman_active": true, "kinetic_energy": "O 89%", "motion": "bends SeO₃ groups"}, {"frequency_cm-1": 406, "symmetry": "B3u (∥ a)", "relative_intensity": 3, "raman_active": false, "kinetic_energy": "O 75%, Sb 15%", "motion": "bends SeO₃ groups"}, {"frequency_cm-1": 407, "symmetry": "Au", "relative_intensity": null, "raman_active": false, "kinetic_energy": "O 58%, Se 22%, Sb 19%"}, {"frequency_cm-1": 408, "symmetry": "B2u (∥ b)", "relative_intensity": 1, "raman_active": false, "kinetic_energy": "O 65%, Se 25%", "motion": "bends SeO₃ groups"}, {"frequency_cm-1": 408, "symmetry": "B3g", "relative_intensity": null, "raman_active": true, "kinetic_energy": "O 71%, Se 29%", "motion": "bends SeO₃ groups"}, {"frequency_cm-1": 409, "symmetry": "B1u (∥ c)", "relative_intensity": 32, "raman_active": false, "kinetic_energy": "O 58%, Se 23%, Sb 19%"}, {"frequency_cm-1": 429, "symmetry": "B1g", "relative_intensity": null, "raman_active": true, "kinetic_energy": "O 100%", "motion": "bends SeO₃ groups"}, {"frequency_cm-1": 446, "symmetry": "B2u (∥ b)", "relative_intensity": 0, "raman_active": false, "kinetic_energy": "O 100%", "motion": "bends SeO₃ groups"}, {"frequency_cm-1": 460, "symmetry": "Ag", "relative_intensity": null, "raman_active": true, "kinetic_energy": "O 99%", "motion": "bends SeO₃ groups"}, {"frequency_cm-1": 462, "symmetry": "B2u (∥ b)", "relative_intensity": 26, "raman_active": false, "kinetic_energy": "O 55%, Sb 44%", "motion": "stretches Sb–O"}, {"frequency_cm-1": 604, "symmetry": "B2g", "relative_intensity": null, "raman_active": true, "kinetic_energy": "O 94%", "motion": "stretches Se–O antisymmetrically"}, {"frequency_cm-1": 617, "symmetry": "B3g", "relative_intensity": null, "raman_active": true, "kinetic_energy": "O 96%", "motion": "stretches Sb–O"}, {"frequency_cm-1": 646, "symmetry": "B1u (∥ c)", "relative_intensity": 94, "raman_active": false, "kinetic_energy": "O 93%", "motion": "stretches Se–O antisymmetrically"}, {"frequency_cm-1": 651, "symmetry": "Au", "relative_intensity": null, "raman_active": false, "kinetic_energy": "O 94%", "motion": "stretches Se–O antisymmetrically"}, {"frequency_cm-1": 662, "symmetry": "B1g", "relative_intensity": null, "raman_active": true, "kinetic_energy": "O 88%", "motion": "stretches Se–O antisymmetrically"}, {"frequency_cm-1": 719, "symmetry": "B3u (∥ a)", "relative_intensity": 23, "raman_active": false, "kinetic_energy": "O 87%", "motion": "stretches Se–O"}, {"frequency_cm-1": 724, "symmetry": "B2u (∥ b)", "relative_intensity": 100, "raman_active": false, "kinetic_energy": "O 87%", "motion": "stretches Se–O antisymmetrically"}, {"frequency_cm-1": 778, "symmetry": "Ag", "relative_intensity": null, "raman_active": true, "kinetic_energy": "O 88%", "motion": "stretches Se–O antisymmetrically"}, {"frequency_cm-1": 795, "symmetry": "B1u (∥ c)", "relative_intensity": 14, "raman_active": false, "kinetic_energy": "O 92%", "motion": "stretches Sb–O"}, {"frequency_cm-1": 833, "symmetry": "B2u (∥ b)", "relative_intensity": 2, "raman_active": false, "kinetic_energy": "O 89%", "motion": "stretches Se–O"}, {"frequency_cm-1": 843, "symmetry": "Ag", "relative_intensity": null, "raman_active": true, "kinetic_energy": "O 91%", "motion": "stretches Se–O symmetrically"}, {"frequency_cm-1": 856, "symmetry": "B3g", "relative_intensity": null, "raman_active": true, "kinetic_energy": "O 96%", "motion": "stretches Sb–O"}, {"frequency_cm-1": 857, "symmetry": "B3u (∥ a)", "relative_intensity": 15, "raman_active": false, "kinetic_energy": "O 87%", "motion": "stretches Se–O"}, {"frequency_cm-1": 860, "symmetry": "B1g", "relative_intensity": null, "raman_active": true, "kinetic_energy": "O 89%", "motion": "stretches Se–O"}]}, "ground_state": {"method": "r²SCAN+rVV10", "program": "dft", "energy_above_hull_meV_per_atom": 0, "magnetic_order": "none"}, "notes_on_the_results": {"notes": ["The second strongest line, at 646 cm⁻¹, is 94% as strong as the strongest, so a small error could make them change places.", "The Born charges, as means over directions and each element's atoms, are 1.28 for Ag, 5.38 for Sb, 3.33 for Se and −1.90 for O. A line's dipole needn't follow from the mean Born charges, since their principal values run from 0.80 to 1.71 for Ag, from 2.29 to 3.94 for Se and from −3.57 to −0.96 for O.", "The lowest vibration at Γ, at 26i cm⁻¹, is too near zero to tell whether the crystal would distort."]}, "run_times": {"this_property": ["r²SCAN+rVV10 finite-difference Γ-point phonons with their ground state (22 atoms, 48 k-points): 74 s on 16 vCPUs (AMD EPYC).", "r²SCAN DFPT permittivity and Born charges with their ground state (22 atoms, 48 k-points, further k-points of its own for the field's response): 31 s on 16 vCPUs (AMD EPYC).", "Together these used 28 vCPU-minutes."]}}